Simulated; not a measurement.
{"material": "R-3 TiNb₃O₆(11-20) on P-3m1 Pr₂O₃(0001)", "family": "junctions of semiconductors and insulators", "design": {"substrate": "Pr2O3", "film": "TiNb3O6", "fit": 1}, "method": "One abrupt interface between two stoichiometric slabs in vacuum, at 0 K, with the film strained to the substrate. Indices are on the axes of each space group's standard setting. Each crystal was relaxed beforehand in r²SCAN+rVV10 in VASP. The learned potential PET-MAD ranked its faces and endings, and with D3 chose the arrangement, and but for magnetic metals and some other magnets set the film's thinning and inner displacements and each slab's far face, which DFT holds as they are. r²SCAN+rVV10 in our DFT code (PAW, 480 eV, dipole correction) relaxed up to 6 Å on each side of the interface, and the same atoms of each slab alone, for up to three pairs of endings. The values are those of the pair with the highest work of separation less the cost of its two cuts, which is the potential's less what the bare slabs gain in DFT. Band edges are those of the unstrained bulk crystals in HSE06, plus any spin–orbit shift from r²SCAN in VASP, lined up by the atoms' potentials in each slab's middle, and followed to the interface along any field there.", "check_against_measurements": {"summary": "The valence offsets were compared with published measurements on 103 pairs, whatever face was measured, and the conduction offsets on 40, many of them derived from measured gaps. They were 0.91 and 0.93 eV off (root mean square). Half of the valence offsets were within 0.38 eV, but 19 missed by over 1 eV, and the worst by 3.9 eV. Sorted afterwards, those with a face that is said to be made neutral by a partly filled plane, or with a warning of a field, did no better than predicting no change, and those with a gap of over 6 eV were about 1.2 eV off. The work and the dipole are unchecked. About a fifth of the library was added after this comparison: most of its magnets, ordered alloys and semimetals, every crystal of over 24 atoms, and those with Pr, Nd or a noble gas.", "properties": {"valence offset": {"bar": "missed, with a mean error in a change of 0.92 eV, against a bar of 0.35 and 1.76 for predicting no change", "least_change_taken_as_resolved": "0.95 eV"}, "conduction offset": {"bar": "missed, with a mean error in a change of 0.70 eV, against a bar of 0.35 and 1.42 for predicting no change", "least_change_taken_as_resolved": "0.95 eV"}}}, "warnings": ["The 4f electrons of Pr are held in the core, as for a trivalent atom, by pslibrary's PAW files with an added f projector that was set by agreement with VASP.", "In real Pr₂O₃, 4f levels can lie inside this gap, which may then be narrower by over 1 eV, with a higher valence edge, and neither code has them.", "Nothing tests how far the two crystals would react in time, or whether this interface could be grown. Other faces, endings or oxygen contents can give very different values."], "caution": "Some of these results are doubtful; see the notes after them.", "substrate": {"formula": "Pr2O3", "space_group": "P-3m1", "lattice_lengths_A": [3.882, 3.882, 6.031], "face": "(0001)", "cells_in_the_ending": 1, "outer_planes_before_relaxing": "O, Pr at 0.6 Å, O at 2.1 Å", "on_the_relaxed_bare_face": "each element's outermost atom lies at a depth of 0.0 Å for O and 0.6 Å for Pr", "hse06_gap_eV": 5.2, "r2scan_rvv10_gap_without_spin_orbit_coupling_eV": 4.14, "spin_orbit_coupling_included": true, "bare_ionisation_energy_eV": 6.63, "bare_electron_affinity_eV": 1.43}, "film": {"formula": "TiNb3O6", "space_group": "R-3", "lattice_lengths_A": [7.904, 7.904, 14.392], "face": "(11-20)", "cells_in_the_ending": 1, "outer_planes_before_relaxing": "O, O at 0.3 Å, NbO at 1.1 Å, Nb₂O at 1.9 Å (the cut goes through a plane of NbO₃, and leaves it partly filled, with O)", "on_the_relaxed_bare_face": "each element's outermost atom lies at a depth of 0.0 Å for O, 0.9 Å for Nb and 2.7 Å for Ti", "note": "The lattice lengths are the unstrained crystal's, and the bare levels the strained film's.", "hse06_gap_eV": 1.35, "r2scan_rvv10_gap_without_spin_orbit_coupling_eV": 0.72, "spin_orbit_coupling_included": true, "bare_ionisation_energy_eV": 5.58, "bare_electron_affinity_eV": 4.23}, "fit": "1 cell of TiNb₃O₆(11-20) on 5 of Pr₂O₃(0001), with [1-10-1] along [1-100], in 65.2 Å² and 195 atoms; the film is strained by +2.9% and −3.4% in the plane and +0.8% along its normal", "values": {"valence_offset_eV": 2.35, "conduction_offset_eV": -1.49, "work_of_separation_J_per_m2": 1.27, "shortest_distance_across_A": 1.85, "interface_dipole_eV": 1.3, "alignment": "straddling (type I), with the lower conduction edge in TiNb₃O₆ and the higher valence edge in TiNb₃O₆"}, "standard_errors": {}, "definitions": {"valence_offset_eV": "The film's valence edge less the substrate's.", "conduction_offset_eV": "The film's conduction edge less the substrate's.", "work_of_separation_J_per_m2": "The energy to part the interface into two relaxed slabs, with the film still strained.", "shortest_distance_across_A": "The shortest distance between an atom of the substrate and one of the film.", "interface_dipole_eV": "How far joining raises the film's levels against the substrate's, from where a common vacuum level puts them."}, "search": ["the learned potential PET-MAD, with D3's dispersion, relaxed 32 placings, and has a work of separation of 1.25 J/m² for this one", "Pr₂O₃ ends, before relaxing and in one cell of its face, in O, Pr at 0.6 Å, O at 2.1 Å", "TiNb₃O₆ ends, before relaxing and in one cell of its face, in O, O at 0.3 Å, NbO at 1.1 Å, Nb₂O at 1.9 Å (the cut goes through a plane of NbO₃, and leaves it partly filled, with O)", "the potential has no spin, and was given La in place of Pr"], "other_endings": [], "bonding": "shortest distance across 1.85 Å (Ti–O, the film's atom first); contacts within 1.17 times their covalent radii and 0.7 Å of both atoms' shortest: Ti–O 1.5 per nm² at 1.85 Å, Nb–O 3.1 per nm² at 2.06–2.14 Å, O–Pr 12.3 per nm² at 2.47–2.83 Å", "structure": {"cell_A": [[0.0, 6.723, 0.0], [-9.704, -3.362, 0.0], [0.0, 0.0, 56.0]], "symbols": "O Pr O Pr O O Pr O Pr O O Pr O Pr O O Pr O Pr O O Pr O Pr O O Pr O Pr O O Pr O Pr O O Pr O Pr O O Pr O Pr O O Pr O Pr O O Pr O Pr O O Pr O Pr O O Pr O Pr O O Pr O Pr O O Pr O Pr O O O Nb O Nb O Nb O O Ti Ti O O Nb O Nb O O O Nb Nb O O O Nb O Nb O O Ti Ti O O Nb O Nb O O O Nb Nb O O O Nb O Nb O O Ti Ti O O Nb O Nb O O O Nb Nb O O O Nb O Nb O O Ti Ti O O Nb O Nb O O O Nb Nb O O O Nb O Nb O O Ti Ti O O Nb O Nb O O O Nb Nb O O O Nb O Nb O O Ti Ti O O Nb O Nb O Nb O O", "substrate_atoms": 75, "positions_from_the_learned_potential_A": [[-7.76, 2.24, 6.77], [-5.82, 1.12, 7.43], [-7.76, 0.01, 8.98], [-7.77, 2.24, 10.5], [-5.82, 1.12, 11.18], [-7.76, 2.24, 12.97], [-5.82, 1.12, 13.62], [-7.76, -0.0, 15.11], [-7.76, 2.24, 16.59], [-5.82, 1.12, 17.24], [-7.74, 2.22, 19.04], [-5.84, 1.03, 19.75], [-7.59, -0.15, 21.12], [-7.64, 2.36, 22.88], [-5.71, 1.27, 23.74], [-3.88, 2.24, 6.77], [-1.94, 1.12, 7.43], [-3.88, 0.01, 8.98], [-3.88, 2.24, 10.5], [-1.94, 1.12, 11.18], [-3.88, 2.24, 12.97], [-1.94, 1.12, 13.62], [-3.88, -0.0, 15.11], [-3.88, 2.24, 16.59], [-1.94, 1.12, 17.24], [-3.87, 2.18, 19.09], [-1.94, 1.17, 19.76], [-4.25, -0.42, 21.34], [-3.95, 2.47, 23.01], [-2.15, 1.19, 22.32], [-5.82, -1.12, 6.77], [-3.88, 4.48, 7.43], [-5.82, 3.37, 8.98], [-5.82, -1.12, 10.5], [-3.88, 4.48, 11.18], [-5.82, -1.12, 12.97], [-3.88, 4.48, 13.62], [-5.82, 3.36, 15.11], [-5.82, -1.12, 16.59], [-3.88, 4.48, 17.24], [-5.83, -1.16, 18.95], [-3.92, 4.47, 19.7], [-5.72, 3.23, 21.42], [-6.06, -0.88, 22.98], [-4.24, 4.69, 24.01], [-0.0, 2.24, 6.77], [-7.77, -2.25, 7.43], [-9.7, -3.36, 8.98], [-0.0, 2.24, 10.5], [-7.76, -2.24, 11.18], [-9.7, -1.12, 12.97], [-7.76, -2.24, 13.62], [0.0, 0.0, 15.11], [-9.7, -1.12, 16.59], [-7.76, -2.24, 17.24], [-0.02, 2.26, 19.1], [-7.75, -2.24, 19.71], [-9.39, 3.31, 21.31], [-0.01, 1.84, 22.9], [-7.71, -2.28, 23.76], [-1.94, 5.6, 6.77], [-0.0, 4.48, 7.43], [-1.94, 3.37, 8.98], [-1.94, 5.6, 10.5], [-9.7, 1.12, 11.18], [-1.94, 5.6, 12.97], [0.0, 4.48, 13.62], [-1.94, 3.36, 15.11], [-1.94, 5.6, 16.59], [0.0, 4.48, 17.24], [-1.93, 5.7, 19.07], [-9.7, 1.16, 19.77], [-2.02, 3.82, 21.19], [-2.29, 5.65, 22.61], [-8.82, 0.47, 23.55], [-5.19, 0.68, 49.23], [-7.29, -1.28, 48.98], [-6.93, 0.53, 48.35], [-4.39, 4.63, 48.06], [-4.36, -0.01, 47.63], [-6.85, 2.56, 47.58], [-6.4, -2.0, 47.44], [-8.76, 0.84, 47.26], [-3.86, 1.91, 46.96], [-8.57, 2.55, 46.41], [-3.65, 3.74, 46.53], [-8.2, -2.27, 46.39], [-3.35, -0.92, 46.02], [-5.73, 1.68, 46.0], [-5.28, 3.87, 45.64], [-7.81, -0.33, 45.76], [-0.42, 5.82, 45.38], [-7.59, 1.74, 45.03], [-2.39, 3.61, 45.12], [-5.23, -0.8, 45.02], [-2.11, 5.54, 44.29], [-4.85, 1.11, 44.26], [-9.39, -0.39, 44.2], [-6.94, -1.04, 43.97], [-9.23, 1.67, 43.58], [-2.08, 0.81, 43.59], [-1.55, 2.98, 43.36], [-3.95, -1.1, 43.25], [-8.81, 3.61, 43.01], [-3.91, 0.97, 42.65], [-8.28, -1.34, 42.68], [-3.38, 2.74, 42.32], [-8.23, 0.75, 42.08], [-0.93, 0.01, 41.98], [-0.4, 2.2, 41.74], [-2.95, 4.68, 41.72], [-5.28, 0.73, 41.39], [-2.81, 0.02, 41.14], [-7.31, -1.48, 41.08], [-0.36, 4.18, 41.03], [-6.97, 0.49, 40.32], [-0.02, 6.15, 40.27], [-4.53, 4.65, 40.21], [-2.05, 3.95, 39.95], [-4.38, -0.01, 39.63], [-6.93, 2.48, 39.6], [-6.4, -2.07, 39.37], [-8.8, 0.57, 39.27], [-3.96, 1.93, 39.03], [-8.76, 2.65, 38.67], [-3.42, 3.71, 38.7], [-8.23, -2.3, 38.34], [-3.38, -0.93, 38.1], [-5.78, 1.7, 38.0], [-5.26, 3.88, 37.76], [-7.81, -0.36, 37.74], [-0.43, 5.77, 37.41], [-7.66, 1.7, 37.16], [-2.46, 3.56, 37.1], [-5.21, -0.86, 37.05], [-2.12, 5.53, 36.34], [-4.88, 1.1, 36.29], [-9.38, -0.39, 36.23], [-6.9, -1.09, 35.97], [-9.23, 1.67, 35.65], [-2.07, 0.8, 35.62], [-1.55, 2.98, 35.39], [-3.95, -1.11, 35.29], [-8.81, 3.61, 35.05], [-3.91, 0.97, 34.69], [-8.28, -1.34, 34.72], [-3.38, 2.74, 34.36], [-8.23, 0.75, 34.11], [-0.93, 0.01, 34.02], [-0.4, 2.2, 33.78], [-2.95, 4.68, 33.76], [-5.28, 0.73, 33.43], [-2.81, 0.02, 33.18], [-7.31, -1.48, 33.12], [-0.36, 4.18, 33.07], [-6.97, 0.49, 32.35], [-0.02, 6.15, 32.31], [-4.53, 4.65, 32.25], [-2.05, 3.95, 31.99], [-4.38, -0.01, 31.66], [-6.93, 2.48, 31.64], [-6.4, -2.07, 31.41], [-8.8, 0.57, 31.3], [-3.96, 1.93, 31.07], [-8.76, 2.65, 30.71], [-3.42, 3.71, 30.73], [-8.22, -2.31, 30.38], [-3.39, -0.95, 30.13], [-5.78, 1.69, 30.03], [-5.26, 3.87, 29.8], [-7.8, -0.36, 29.8], [-0.44, 5.72, 29.47], [-7.65, 1.71, 29.2], [-2.51, 3.55, 29.1], [-5.22, -0.87, 29.09], [-2.12, 5.48, 28.37], [-4.95, 1.07, 28.25], [-9.46, -0.43, 28.37], [-6.9, -1.13, 27.99], [-9.22, 1.69, 27.69], [-2.09, 0.81, 27.76], [-1.6, 2.98, 27.39], [-4.01, -1.16, 27.31], [-8.85, 3.63, 27.08], [-3.72, 0.96, 26.83], [-8.45, -1.22, 26.98], [-3.48, 2.76, 26.32], [-8.26, 0.58, 26.24], [-0.97, 0.0, 26.06], [-0.42, 2.16, 25.74], [-3.1, 4.69, 25.73], [-2.95, 0.1, 25.26], [-0.28, 4.25, 25.12], [-0.29, 6.15, 24.27], [-1.93, 3.73, 24.17]], "relaxed_positions_A": [[-7.76, 2.24, 6.77], [-5.82, 1.12, 7.43], [-7.76, 0.01, 8.98], [-7.77, 2.24, 10.5], [-5.82, 1.12, 11.18], [-7.76, 2.24, 12.97], [-5.82, 1.12, 13.62], [-7.76, 0.0, 15.11], [-7.76, 2.24, 16.59], [-5.82, 1.12, 17.24], [-7.75, 2.19, 19.0], [-5.87, 1.02, 19.69], [-7.5, -0.24, 21.06], [-7.59, 2.39, 23.05], [-5.68, 1.21, 23.72], [-3.88, 2.24, 6.77], [-1.94, 1.12, 7.43], [-3.88, 0.01, 8.98], [-3.88, 2.24, 10.5], [-1.94, 1.12, 11.18], [-3.88, 2.24, 12.97], [-1.94, 1.12, 13.62], [-3.88, 0.0, 15.11], [-3.88, 2.24, 16.59], [-1.94, 1.12, 17.24], [-3.92, 2.22, 19.07], [-1.96, 1.25, 19.69], [-4.28, -0.34, 21.3], [-3.93, 2.42, 22.84], [-2.08, 1.16, 22.13], [-5.82, -1.12, 6.77], [-3.88, 4.48, 7.43], [-5.82, 3.37, 8.98], [-5.82, -1.12, 10.5], [-3.88, 4.48, 11.18], [-5.82, -1.12, 12.97], [-3.88, 4.48, 13.62], [-5.82, 3.36, 15.11], [-5.82, -1.12, 16.59], [-3.88, 4.48, 17.24], [-5.81, -1.16, 18.91], [-3.9, 4.5, 19.62], [-5.85, 3.26, 21.47], [-6.05, -0.87, 22.88], [-4.24, 4.61, 23.72], [-0.0, 2.24, 6.77], [-7.77, -2.25, 7.43], [-9.7, -3.36, 8.98], [-0.0, 2.24, 10.5], [-7.76, -2.24, 11.18], [-9.7, -1.12, 12.97], [-7.76, -2.24, 13.62], [0.0, 0.0, 15.11], [-9.7, -1.12, 16.59], [-7.76, -2.24, 17.24], [0.0, 2.26, 19.1], [-7.72, -2.26, 19.68], [-9.12, 3.35, 21.39], [-0.06, 1.75, 22.87], [-7.6, -2.1, 24.5], [-1.94, 5.6, 6.77], [-0.0, 4.48, 7.43], [-1.94, 3.37, 8.98], [-1.94, 5.6, 10.5], [-9.7, 1.12, 11.18], [-1.94, 5.6, 12.97], [0.0, 4.48, 13.62], [-1.94, 3.36, 15.11], [-1.94, 5.6, 16.59], [0.0, 4.48, 17.24], [-1.9, 5.73, 19.1], [-9.67, 1.14, 19.74], [-2.08, 3.76, 21.06], [-2.34, 5.61, 22.48], [-8.79, 0.45, 23.25], [-5.25, 0.51, 48.91], [-7.36, -1.45, 48.66], [-7.0, 0.36, 48.03], [-4.46, 4.46, 47.74], [-4.42, -0.18, 47.31], [-6.92, 2.39, 47.26], [-6.47, -2.17, 47.12], [-8.83, 0.67, 46.94], [-3.93, 1.74, 46.64], [-8.64, 2.38, 46.09], [-3.72, 3.57, 46.21], [-8.27, -2.44, 46.07], [-3.41, -1.09, 45.7], [-5.8, 1.51, 45.68], [-5.34, 3.7, 45.32], [-7.88, -0.5, 45.44], [-0.49, 5.65, 45.06], [-7.65, 1.57, 44.71], [-2.46, 3.44, 44.8], [-5.3, -0.97, 44.7], [-2.18, 5.37, 43.97], [-4.92, 0.94, 43.94], [-9.46, -0.56, 43.88], [-7.0, -1.21, 43.65], [-9.3, 1.5, 43.26], [-2.14, 0.63, 43.27], [-1.62, 2.81, 43.04], [-4.02, -1.27, 42.93], [-8.88, 3.44, 42.69], [-3.98, 0.8, 42.33], [-8.34, -1.51, 42.36], [-3.45, 2.57, 42.0], [-8.3, 0.58, 41.76], [-1.0, -0.16, 41.66], [-0.47, 2.03, 41.42], [-3.02, 4.51, 41.4], [-5.35, 0.56, 41.07], [-2.87, -0.15, 40.82], [-7.38, -1.65, 40.76], [-0.43, 4.01, 40.71], [-7.04, 0.32, 40.0], [-0.09, 5.98, 39.95], [-4.6, 4.48, 39.89], [-2.12, 3.78, 39.63], [-4.45, -0.18, 39.31], [-6.99, 2.31, 39.28], [-6.47, -2.24, 39.05], [-8.87, 0.4, 38.95], [-4.03, 1.76, 38.71], [-8.83, 2.48, 38.35], [-3.49, 3.54, 38.38], [-8.3, -2.47, 38.02], [-3.45, -1.1, 37.78], [-5.85, 1.53, 37.68], [-5.32, 3.71, 37.44], [-7.87, -0.54, 37.42], [-0.49, 5.6, 37.09], [-7.72, 1.53, 36.84], [-2.53, 3.39, 36.78], [-5.28, -1.03, 36.73], [-2.19, 5.36, 36.02], [-4.94, 0.93, 35.97], [-9.45, -0.56, 35.91], [-6.97, -1.26, 35.65], [-9.3, 1.5, 35.33], [-2.14, 0.63, 35.3], [-1.62, 2.81, 35.07], [-4.02, -1.28, 34.97], [-8.88, 3.44, 34.73], [-3.98, 0.8, 34.37], [-8.34, -1.51, 34.4], [-3.45, 2.57, 34.04], [-8.3, 0.58, 33.79], [-1.0, -0.16, 33.7], [-0.47, 2.03, 33.46], [-3.02, 4.51, 33.44], [-5.35, 0.56, 33.11], [-2.87, -0.15, 32.86], [-7.38, -1.65, 32.8], [-0.43, 4.01, 32.75], [-7.04, 0.32, 32.03], [-0.09, 5.98, 31.99], [-4.6, 4.48, 31.93], [-2.12, 3.78, 31.67], [-4.45, -0.18, 31.34], [-6.99, 2.31, 31.32], [-6.47, -2.24, 31.09], [-8.87, 0.4, 30.98], [-4.03, 1.76, 30.75], [-8.83, 2.48, 30.39], [-3.49, 3.54, 30.41], [-8.3, -2.47, 30.06], [-3.47, -1.13, 29.82], [-5.85, 1.52, 29.71], [-5.32, 3.7, 29.47], [-7.89, -0.56, 29.43], [-0.54, 5.57, 29.2], [-7.71, 1.54, 28.9], [-2.55, 3.37, 28.8], [-5.31, -1.04, 28.74], [-2.2, 5.32, 28.11], [-5.0, 0.93, 27.93], [-9.51, -0.53, 28.03], [-6.99, -1.29, 27.62], [-9.27, 1.5, 27.44], [-2.19, 0.65, 27.46], [-1.57, 2.82, 27.13], [-4.05, -1.28, 26.99], [-8.87, 3.46, 26.8], [-3.8, 0.81, 26.51], [-8.2, -1.54, 26.15], [-3.44, 2.57, 25.98], [-8.26, 0.48, 25.95], [-0.99, -0.13, 25.86], [-0.4, 2.03, 25.45], [-3.02, 4.55, 25.47], [-2.91, -0.07, 24.96], [-0.28, 4.16, 24.89], [-0.22, 6.1, 24.06], [-1.92, 3.63, 23.89]], "largest_force_eV_per_A": 0.036}, "notes_on_the_results": {"warnings": ["TiNb₃O₆'s bare levels, and so the dipole, are those of its partly filled plane, and may be far from a real surface's. So may the line-up, where the crystals hardly bond.", "The joined cell has rearranged, moving an atom of O in Pr₂O₃ by 1.2 Å, and another search could end elsewhere."]}, "run_times": ["structure search with the learned potential PET-MAD and D3 (195 atoms): 458 s on 16 vCPUs (AMD EPYC).", "r²SCAN+rVV10 potentials and edges of a bulk crystal in our DFT code, 2 runs (5 to 20 atoms): 7 to 10 s each on 16 vCPUs (AMD EPYC, Intel Xeon).", "HSE06 band edges of a bulk crystal in our DFT code (5 atoms): 28 s on 16 vCPUs (Intel Xeon).", "HSE06 band edges of a bulk crystal in our DFT code (20 atoms): 40 s on 60 vCPUs (AMD EPYC).", "r²SCAN+rVV10 relaxation of a slab in our DFT code, 4 runs (75 to 195 atoms): 81 to 3,613 s each on 16 vCPUs (AMD EPYC, Intel Xeon).", "r²SCAN+rVV10 single point of a slab in our DFT code, 3 runs (75 to 195 atoms): 24 to 335 s each on 16 vCPUs (AMD EPYC, Intel Xeon)."]}